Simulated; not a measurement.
{"interface": "coincidence interface of B20 CoSi(001) with N-terminated TiN(111)", "series": ["Clean interfaces of B20 CoSi(001) with liners and caps", "Clean interfaces of conductors with N-terminated TiN(111)"], "method": "Plane-wave PAW r²SCAN in our DFT code, at 0 K, with a smooth cutoff centred on 510 eV. The cell is a superlattice of 249 atoms and 115 Å², with no vacuum. The wire, CoSi, has its own lattice, and its partner is strained to fit. The atoms and the period were relaxed with 3×2 k-points in the plane and 0.25 eV of Gaussian smearing. The works are from single points with 5×3 k-points and 0.2 eV, extrapolated to no smearing, each with a search for lower electronic states, magnetic ones included. The superlattice's k-points are staggered along z on purpose, for which our DFT code can warn of an asymmetric mesh. A parted cell has 13 Å of vacuum and a dipole correction, and was shaken and relaxed, with the atoms at the superlattice's second interface held. No reconstruction of a bare face was searched for. r²SCAN+rVV10, PBEsol and RPBE are single points on those structures, scaled to their own volumes of CoSi.", "search": "The learned potentials PET-MAD-XS and PET-MAD proposed forms of a slab, in three independent searches. They made 112 relaxations and 176 short anneals, over translations of one crystal and over the number of CoSi formula units at the interface. DFT's low forms then had 16 anneals of 20 ps on another learned potential. The orientation and the partner's termination were chosen, and not searched. The interface was kept sharp, so mixing and reaction weren't tried. The wire's termination was chosen too, and it kept its formula, though a real interface may be richer in one of its elements. r²SCAN relaxed 17 of the forms. The lowest (on the finer mesh, where several were close), or a more symmetric one within 0.03 eV of it, was closed into the superlattice, whose second interface is as cut. That was relaxed again when shaken. Nothing there was over 0.05 eV lower.", "known_errors": "On the same structures of nine interfaces with small repeats and no magnetic metal, two of them with compound wires, VASP's r²SCAN (with rVV10 for one), on other k-points, gave works of separation within 0.05 J/m², and within 1.4%, of our DFT code's. In 12 interfaces with elemental wires that were drawn at random, and in five on SiO2, further anneals of twice the length, from another seed, found no form over 0.05 eV lower. No conductor's thickness was tested. A real liner is often amorphous, off its formula, oxidised or mixed with the wire, and a small cell has no widely spaced misfit dislocations.", "lab_check": "This sort missed its lab check, of works of adhesion. Differences between pairs were off by 1.35 J/m², or 143% of their measured size. Ours was the weakest of the one to three interfaces that we calculated for a pair. Those are at 0 K, and their bare faces can be far more reactive than real ones, while most measurements were made hot.", "doubts": ["Some of these results are doubtful; see the notes after them."], "works": {"about": "The work of adhesion parts the two materials, and leaves a perfect face of CoSi, for which any atoms come from or go to its bulk. Where the interface had moved the partner's atoms far, its face was also relaxed as cut, and the lower one counts. The work of separation leaves each face with the atoms that it had at the interface, in the nearest minimum, which needn't be their lowest. The last work parts the wire itself, and leaves its 24 nearest atoms in the cell on the partner, in the nearest minimum.", "work_of_adhesion_J_m2": {"r²SCAN": 1.67, "r²SCAN+rVV10": 2.29, "PBEsol": 2.24, "RPBE": 1.13}, "work_of_separation_J_m2": {"r²SCAN": 1.67, "r²SCAN+rVV10": 2.28, "PBEsol": 2.24, "RPBE": 1.13}, "work_of_parting_within_the_wire_J_m2": {"r²SCAN": 3.31, "r²SCAN+rVV10": 3.92, "PBEsol": 4.14, "RPBE": 3.04}, "weaker_cut_by_the_works_of_separation_and_of_parting": {"between the materials": ["r²SCAN", "r²SCAN+rVV10", "PBEsol", "RPBE"]}}, "r²SCAN": {"surface_cells_of_wire_and_partner": [6, 15], "angle_between_their_shortest_lattice_vectors_deg": 0.0, "wire_strain_percent": 0, "partner_principal_strains_percent": [1.5, -2.4], "wire_thickness_A": 13.5, "partner_thickness_A": 8.8, "wire_atoms_in_a_full_layer": 24, "wire_atoms_added_at_the_interface": 0, "wires_outer_layers": [{"atoms": 24, "spacing_from_the_partners_first_layer_A": 2.03}], "pairs_across_the_interface": {"Co-N": {"shortest_A": 1.83, "within_2.36_A": {"pairs_per_nm2": 7.8, "mean_A": 1.98}}, "Co-Ti": {"shortest_A": 2.67, "within_3.43_A": {"pairs_per_nm2": 9.5, "mean_A": 3.05}}, "Si-N": {"shortest_A": 1.73, "within_2.18_A": {"pairs_per_nm2": 6.9, "mean_A": 1.8}}, "Si-Ti": {"shortest_A": 2.82, "within_3.25_A": {"pairs_per_nm2": 9.5, "mean_A": 3.06}}}, "layers": {"the wire's first layer": {"Co": {"atoms": 12, "bader_charge_e": -0.28, "hirshfeld_moment_muB": 0.07, "mean_size_of_those_moments_muB": 0.43, "range_of_heights_A": 1.22}, "Si": {"atoms": 12, "bader_charge_e": 0.9, "hirshfeld_moment_muB": -0.01, "range_of_heights_A": 1.02}}, "the partner's first layer": {"N": {"atoms": 15, "bader_charge_e": -1.65, "hirshfeld_moment_muB": 0.0, "range_of_heights_A": 0.29}}, "the wire's middle": {"Co": {"atoms": 24, "bader_charge_e": -0.52, "hirshfeld_moment_muB": -0.01, "mean_size_of_those_moments_muB": 0.11}, "Si": {"atoms": 24, "bader_charge_e": 0.53, "hirshfeld_moment_muB": 0.0}}, "the partner's middle": {"N": {"atoms": 30, "bader_charge_e": -1.79, "hirshfeld_moment_muB": 0.0}, "Ti": {"atoms": 15, "bader_charge_e": 1.86, "hirshfeld_moment_muB": 0.0}}}, "work_functions_of_the_bare_faces_eV": {"wire": 4.63, "partner, as strained": 6.86}, "sum_of_the_sizes_of_the_atoms_moments_muB": {"joined": 21.5, "parted between the materials": 28.2, "parted within the wire": 42.7}, "with_more_or_fewer_of_the_wires_atoms": {"about": "These are on the relaxations' mesh, with atoms taken from or given to bulk CoSi. The search's slabs have only about 8 Å of the wire, with a free face, and could slide and rebuild.", "lowest_slab_found_by_atoms_added_eV": {"0": 0.0, "+2": 0.2, "+4": 0.5, "+6": 1.98}}}, "structure": {"about": "The superlattice's repeat, relaxed in r²SCAN, in Å. The interface is at z = 11.15, with the wire below it, and x is the wire's [100].", "cell": [[8.764, 0.0, 0.0], [-4.382, 13.147, 0.0], [0.747, -0.185, 22.295]], "atoms": ["Co 0.272 1.769 0.303", "Co 4.819 1.874 0.514", "Si 5.752 4.079 0.544", "Si 1.313 12.822 0.615", "Co 4.809 10.548 0.630", "Co 0.409 6.204 0.637", "Si -3.146 12.872 0.640", "Co 0.449 10.611 0.642", "Si 1.224 4.102 0.643", "Si 5.689 8.433 0.677", "Co 4.817 6.246 0.679", "Si 1.280 8.493 0.723", "Si 7.012 1.872 1.292", "Si -1.699 6.205 1.461", "Si 2.656 10.675 1.474", "Si 2.668 1.848 1.490", "Co 3.532 12.783 1.534", "Co -0.853 3.958 1.549", "Co 3.577 4.000 1.551", "Si 2.678 6.241 1.560", "Co -0.834 12.785 1.562", "Si -1.696 10.618 1.577", "Co -0.832 8.384 1.580", "Co 3.557 8.415 1.602", "Co 5.727 0.558 2.777", "Co 5.738 4.901 2.792", "Co 1.325 0.553 2.802", "Co 1.334 4.905 2.813", "Si 4.877 2.668 2.819", "Si 0.453 2.660 2.823", "Co 1.342 9.332 2.850", "Co 5.721 9.312 2.851", "Si 4.848 11.460 2.871", "Si 4.874 7.058 2.878", "Si 0.477 7.060 2.881", "Si 0.480 11.471 2.883", "Si 7.847 0.504 3.655", "Si -0.897 4.862 3.667", "Si 3.492 4.859 3.674", "Si 3.484 0.491 3.688", "Co 2.602 2.711 3.707", "Co 6.989 2.711 3.710", "Si 3.475 9.280 3.713", "Si -0.893 9.259 3.719", "Co -1.761 7.111 3.734", "Co 2.615 11.513 3.739", "Co 2.611 7.119 3.744", "Co -1.768 11.503 3.763", "Co 0.418 1.805 4.987", "Co 4.811 1.802 4.993", "Co 4.806 6.191 4.995", "Co 0.426 6.201 5.009", "Si 1.290 4.050 5.025", "Si 5.674 4.033 5.025", "Co 0.417 10.603 5.030", "Co 4.792 10.597 5.035", "Si -3.100 12.815 5.059", "Si 5.686 8.448 5.063", "Si 1.292 8.453 5.077", "Si 1.284 12.813 5.081", "Si 2.672 1.840 5.858", "Si -1.700 6.253 5.859", "Si 2.668 6.251 5.863", "Si 7.039 1.851 5.868", "Co 3.534 3.976 5.887", "Co -0.854 4.000 5.894", "Si 2.643 10.654 5.911", "Si -1.695 10.640 5.926", "Co 3.526 8.408 5.926", "Co 3.513 12.759 5.939", "Co -0.836 8.408 5.950", "Co -0.842 12.753 5.964", "Co 5.747 4.896 7.139", "Co 1.360 4.927 7.161", "Si 0.495 2.693 7.164", "Co 1.360 0.524 7.179", "Si 4.868 7.071 7.180", "Co 5.767 9.309 7.189", "Co 1.339 9.356 7.192", "Co 5.722 0.531 7.209", "Si 4.857 11.461 7.251", "Si 4.847 2.636 7.269", "Si 0.493 7.106 7.280", "Si 0.442 11.442 7.448", "Si 3.471 4.817 8.017", "Si -0.886 4.877 8.061", "Co -1.758 7.065 8.062", "Si 3.416 9.209 8.096", "Co 2.641 2.700 8.098", "Si 7.810 0.439 8.100", "Co 2.600 7.109 8.106", "Co 6.998 2.761 8.113", "Si 3.508 0.492 8.127", "Si -0.820 9.233 8.195", "Co -1.754 11.437 8.222", "Co 2.466 11.543 8.439", "Co 0.390 1.851 9.181", "Co 4.790 6.128 9.183", "Co 4.739 10.543 9.248", "Co 0.485 6.164 9.335", "Si 5.661 4.052 9.370", "Si 5.633 8.391 9.380", "Si 1.331 4.060 9.387", "Si -3.149 12.860 9.418", "Co 4.837 1.821 9.517", "Co 0.317 10.470 10.000", "Si 1.229 12.820 10.139", "Si 7.116 1.853 10.225", "Si 2.721 6.035 10.230", "Co 3.618 8.144 10.261", "Co -1.078 8.121 10.263", "Si 1.236 8.185 10.273", "Co -1.083 12.871 10.285", "Si 2.335 1.872 10.354", "Si 2.753 10.325 10.360", "Si -2.021 10.399 10.377", "Co -0.688 4.065 10.386", "Si 6.781 5.998 10.392", "Co 3.573 3.881 10.393", "Co 3.634 12.866 10.399", "N 7.378 2.650 11.798", "N 3.026 5.244 11.824", "N 4.495 2.689 11.841", "N 1.606 13.018 11.919", "N 1.640 2.464 11.924", "N 0.055 5.170 11.946", "N 6.022 5.430 11.961", "N -2.738 10.491 11.989", "N 0.165 10.527 11.990", "N 4.471 7.931 11.992", "N 1.547 7.852 12.016", "N 8.918 -0.051 12.022", "N 2.990 10.517 12.066", "N 3.036 -0.008 12.074", "N -1.350 7.885 12.092", "Ti 4.519 0.971 12.846", "Ti 0.152 3.476 12.880", "Ti 7.443 0.841 12.953", "Ti 0.095 8.819 12.965", "Ti 4.522 6.206 12.971", "Ti 5.936 3.561 12.974", "Ti 3.042 3.507 12.980", "Ti 4.529 11.408 12.986", "Ti -1.289 11.434 13.000", "Ti 1.514 6.088 13.007", "Ti 3.055 8.738 13.015", "Ti 5.956 8.749 13.058", "Ti 1.581 0.827 13.104", "Ti -1.312 6.168 13.123", "Ti 1.559 11.377 13.141", "N 5.959 1.757 14.212", "N 4.494 4.404 14.229", "N 1.568 4.338 14.247", "N 7.431 4.351 14.259", "N 3.074 1.747 14.273", "N 0.103 1.729 14.278", "N 3.015 6.996 14.287", "N 3.058 12.256 14.305", "N 5.949 7.024 14.315", "N -2.804 12.226 14.330", "N 4.495 9.637 14.331", "N 0.137 6.995 14.332", "N 0.124 12.258 14.336", "N -1.331 9.641 14.345", "N 1.568 9.619 14.360", "Ti 7.421 2.644 15.438", "Ti 3.048 5.248 15.462", "Ti 4.515 2.617 15.465", "Ti 5.947 5.264 15.479", "Ti 5.981 0.033 15.479", "Ti 1.582 2.617 15.483", "Ti 3.054 -0.001 15.504", "Ti 0.117 5.208 15.534", "Ti -1.325 7.900 15.535", "Ti 4.474 7.870 15.537", "Ti 1.572 7.880 15.537", "Ti 8.867 -0.056 15.559", "Ti 0.110 10.492 15.565", "Ti -2.800 10.499 15.567", "Ti 3.057 10.496 15.584", "N 5.971 3.492 16.673", "N 0.110 3.498 16.687", "N 7.423 0.866 16.691", "N 3.034 3.491 16.698", "N -1.322 6.125 16.708", "N 4.507 0.906 16.708", "N 4.479 6.101 16.709", "N 1.595 0.860 16.729", "N 1.563 6.124 16.734", "N 1.610 11.387 16.747", "N 5.966 8.773 16.761", "N -1.356 11.388 16.764", "N 0.110 8.780 16.796", "N 3.032 8.727 16.798", "N 4.500 11.366 16.817", "Ti 0.090 1.750 17.892", "Ti 5.977 6.956 17.897", "Ti 0.124 12.297 17.925", "Ti 4.493 4.379 17.973", "Ti 6.015 1.684 18.019", "Ti 3.064 6.923 18.027", "Ti 1.597 4.384 18.033", "Ti 0.034 7.047 18.051", "Ti 7.395 4.309 18.058", "Ti 1.582 9.596 18.060", "Ti 3.074 1.722 18.060", "Ti 4.477 9.560 18.067", "Ti -2.784 12.291 18.069", "Ti -1.312 9.662 18.142", "Ti 3.059 12.150 18.187", "N 5.948 5.239 18.941", "N 5.958 -0.015 18.958", "N 1.532 2.603 18.969", "N 3.077 0.031 19.008", "N 0.084 5.272 19.012", "N 3.011 5.203 19.038", "N 4.574 2.638 19.040", "N 7.462 2.602 19.043", "N 4.559 7.703 19.064", "N -1.406 7.953 19.092", "N 0.186 10.664 19.104", "N 8.906 0.105 19.114", "N 3.033 10.432 19.178", "N 1.567 7.877 19.211", "N -2.846 10.471 19.238", "Si 5.327 7.133 20.629", "Co 2.188 0.262 20.638", "Co 2.132 9.245 20.639", "Co -2.133 9.058 20.647", "Si 5.294 2.733 20.652", "Si 0.887 11.247 20.675", "Si 1.304 2.799 20.677", "Co 6.234 0.248 20.744", "Si -0.209 4.940 20.756", "Co 6.237 5.010 20.767", "Co 2.172 4.979 20.778", "Si 1.281 7.085 20.806", "Si -3.098 11.272 20.809", "Si 8.546 0.301 20.894", "Co 7.627 2.656 21.034", "Co 3.392 11.308 21.538", "Si 4.170 0.264 21.617", "Si -0.113 9.065 21.648", "Si 4.188 4.735 21.657", "Si 4.215 9.076 21.666", "Co -0.956 6.961 21.700", "Co 3.294 2.582 21.787", "Co 3.347 6.999 21.851", "Co -1.056 11.274 21.852"]}, "notes_on_the_results": {"doubts": ["The superlattice has an electronic state 0.53 eV below the one in which it was relaxed. The works take that state, with no new relaxation.", "For the superlattice our DFT code warned of changed_order (in r²SCAN+rVV10), lost_moment (in PBEsol and RPBE) and unconfirmed_state (in RPBE).", "For the parted cell our DFT code warned of changed_order (in r²SCAN+rVV10), lost_moment (in PBEsol and RPBE) and unconfirmed_state (in r²SCAN, r²SCAN+rVV10 and RPBE).", "For the cell that is parted in the wire our DFT code warned of changed_order (in r²SCAN, r²SCAN+rVV10 and PBEsol), changed_spin (in PBEsol), lost_moment (in PBEsol and RPBE) and unconfirmed_state (in r²SCAN and r²SCAN+rVV10).", "For the parted cell with a perfect face our DFT code warned of lost_moment (in PBEsol and RPBE) and unconfirmed_state (in r²SCAN, r²SCAN+rVV10 and RPBE)."]}, "run_times": ["search for the interface's forms with the learned potentials PET-MAD-XS and PET-MAD, 3 runs (201 atoms): 1,234 to 1,976 s each on 16 vCPUs (AMD EPYC, Intel Xeon).", "r²SCAN relaxation of a bulk crystal, in our DFT code, 2 runs (8 atoms): 14 to 19 s each on 8 vCPUs (AMD EPYC).", "r²SCAN relaxation, in our DFT code, 2 runs (197 to 249 atoms): 21 to 48 s each on one H100.", "r²SCAN relaxation, in our DFT code, 23 runs (199 to 249 atoms): 9 to 87 s each on one H200.", "anneals by molecular dynamics, and relaxations with a learned potential, and not DFT, 4 runs (199 to 205 atoms): 451 to 630 s each on one shared H100.", "r²SCAN relaxation, in our DFT code (201 atoms): 318 s on 16 vCPUs (AMD EPYC).", "r²SCAN single point, in our DFT code, 8 runs (201 to 249 atoms): 16 to 534 s each on one H200.", "search for the second interface's translation with the learned potential PET-MAD (249 atoms): 269 s on 8 vCPUs (AMD EPYC).", "r²SCAN+rVV10 relaxation of a bulk crystal, in our DFT code (8 atoms): 23 s on 8 vCPUs (AMD EPYC).", "r²SCAN+rVV10 single point, in our DFT code, 4 runs (249 atoms): 241 to 850 s each on one H200.", "PBEsol relaxation of a bulk crystal, in our DFT code (8 atoms): 20 s on 8 vCPUs (AMD EPYC).", "PBEsol single point, in our DFT code, 4 runs (249 atoms): 42 to 228 s each on one H200.", "RPBE relaxation of a bulk crystal, in our DFT code (8 atoms): 22 s on 8 vCPUs (AMD EPYC).", "RPBE single point, in our DFT code, 3 runs (249 atoms): 125 to 628 s each on one H200.", "r²SCAN single point, in our DFT code, 2 runs (249 atoms): 743 to 1,213 s each on one H100.", "RPBE single point, in our DFT code (249 atoms): 239 s on one H100."]}